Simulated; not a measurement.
{"material": "Pm-3m CsCl(110) on Pn-3m Cu₂O(110)", "family": "junctions of semiconductors and insulators", "design": {"substrate": "Cu2O", "film": "CsCl", "fit": 1}, "method": "One abrupt interface between two stoichiometric slabs in vacuum, at 0 K, with the film strained to the substrate. Indices are on the axes of each space group's standard setting. Each crystal was relaxed beforehand in r²SCAN+rVV10 in VASP. The learned potential PET-MAD ranked its faces and endings, and with D3 chose the arrangement, and but for magnetic metals and some other magnets set the film's thinning and inner displacements and each slab's far face, which DFT holds as they are. r²SCAN+rVV10 in our DFT code (PAW, 480 eV, dipole correction) relaxed up to 6 Å on each side of the interface, and the same atoms of each slab alone, for up to three pairs of endings. The values are those of the pair with the highest work of separation less the cost of its two cuts, which is the potential's less what the bare slabs gain in DFT. That pair's bare substrate is then looked up in a table, made once beforehand, of the slabs that this library's calculations relaxed for the same cut of that face. The lowest in the same cell and on the same k-mesh is taken, unless one on another mesh, or in a smaller cell that tiles this one, is clearly lower. Any with more paired anions is passed over. The table's slab is run as it stands, in this cell and on this k-mesh, and here it's 0.18 J/m² lower than the search's own. So the work of separation, the substrate's bare levels and the dipole are that slab's. The bare film is the search's own, and may not be its lowest. The field that carries the joined cell's band edges to the interface is still fitted with the search's own slab. Band edges are those of the unstrained bulk crystals in HSE06, plus any spin–orbit shift, lined up by the atoms' potentials in each slab's middle, and followed to the interface along any field there. The spin–orbit shifts of Cu₂O and CsCl are from r²SCAN in VASP.", "check_against_measurements": {"summary": "The valence offsets were compared with published measurements on 103 pairs, whatever face was measured, and the conduction offsets on 40, many of them derived from measured gaps. They were 0.91 and 0.93 eV off (root mean square). Half of the valence offsets were within 0.38 eV, but 19 missed by over 1 eV, and the worst by 3.9 eV. Sorted afterwards, those with a face that is said to be made neutral by a partly filled plane, or with a warning of a field, did no better than predicting no change, and those with a gap of over 6 eV were about 1.2 eV off. The work and the dipole are unchecked. About a fifth of the library was added after this comparison: most of its magnets, ordered alloys and semimetals, every crystal of over 24 atoms, and those with Pr, Nd or a noble gas.", "properties": {"valence offset": {"bar": "missed, with a mean error in a change of 0.92 eV, against a bar of 0.35 and 1.76 for predicting no change", "least_change_taken_as_resolved": "0.95 eV"}, "conduction offset": {"bar": "missed, with a mean error in a change of 0.70 eV, against a bar of 0.35 and 1.42 for predicting no change", "least_change_taken_as_resolved": "0.95 eV"}}}, "warnings": ["Nothing tests how far the two crystals would react in time, or whether this interface could be grown. Other faces, endings or oxygen contents can give very different values."], "caution": "Some of these results are doubtful; see the notes after them.", "substrate": {"formula": "Cu2O", "space_group": "Pn-3m", "lattice_lengths_A": [4.24, 4.24, 4.24], "face": "(110)", "cells_in_the_ending": 1, "outer_planes_before_relaxing": "Cu, Cu₂O₂ at 1.5 Å, Cu₂ at 3.0 Å (the cut goes through a plane of Cu₂, and leaves it partly filled, with Cu)", "on_the_relaxed_bare_face": "each element's outermost atom lies at a depth of 0.0 Å for Cu and 0.4 Å for O", "hse06_gap_eV": 1.95, "r2scan_rvv10_gap_without_spin_orbit_coupling_eV": 0.79, "spin_orbit_coupling_included": true, "bare_ionisation_energy_eV": 5.28, "bare_electron_affinity_eV": 3.33}, "film": {"formula": "CsCl", "space_group": "Pm-3m", "lattice_lengths_A": [4.092, 4.092, 4.092], "face": "(110)", "cells_in_the_ending": 1, "outer_planes_before_relaxing": "CsCl, CsCl at 2.9 Å", "on_the_relaxed_bare_face": "each element's outermost atom lies at a depth of 0.0 Å for Cl and 0.0 Å for Cs", "note": "The lattice lengths are the unstrained crystal's, and the bare levels the strained film's.", "hse06_gap_eV": 6.59, "r2scan_rvv10_gap_without_spin_orbit_coupling_eV": 5.82, "spin_orbit_coupling_included": true, "bare_ionisation_energy_eV": 6.6, "bare_electron_affinity_eV": 0.01}, "fit": "1 cell of CsCl(110) on 1 of Cu₂O(110), with [001] along [001], in 25.4 Å² and 62 atoms; the film is strained by +3.6% and +3.6% in the plane and −2.5% along its normal", "values": {"valence_offset_eV": -3.06, "conduction_offset_eV": 1.57, "work_of_separation_J_per_m2": null, "shortest_distance_across_A": 2.15, "interface_dipole_eV": -1.74, "alignment": "straddling (type I), with the lower conduction edge in Cu₂O and the higher valence edge in Cu₂O"}, "standard_errors": {}, "definitions": {"valence_offset_eV": "The film's valence edge less the substrate's.", "conduction_offset_eV": "The film's conduction edge less the substrate's.", "work_of_separation_J_per_m2": "The energy to part the interface into two relaxed slabs, with the film still strained.", "shortest_distance_across_A": "The shortest distance between an atom of the substrate and one of the film.", "interface_dipole_eV": "How far joining raises the film's levels against the substrate's, from where a common vacuum level puts them."}, "search": ["Cu₂O ends, before relaxing and in one cell of its face, in Cu, Cu₂O₂ at 1.5 Å, Cu₂ at 3.0 Å (the cut goes through a plane of Cu₂, and leaves it partly filled, with Cu)", "CsCl ends, before relaxing and in one cell of its face, in CsCl, CsCl at 2.9 Å"], "other_endings": [], "bonding": "shortest distance across 2.15 Å (Cl–Cu, the film's atom first); contacts within 1.17 times their covalent radii and 0.7 Å of both atoms' shortest: Cl–Cu 3.9 per nm² at 2.15 Å, Cs–O 7.9 per nm² at 3.04–3.36 Å, Cs–Cu 7.9 per nm² at 3.48–3.49 Å", "structure": {"cell_A": [[4.24, 0.0, 0.0], [0.0, 5.996, 0.0], [0.0, 0.0, 56.0]], "symbols": "Cu Cu Cu O O Cu Cu Cu Cu O O Cu Cu Cu Cu O O Cu Cu Cu Cu O O Cu Cu Cu Cu O O Cu Cu Cu Cu O O Cu Cu Cu Cu O O Cu Cu Cu Cu O O Cu Cs Cl Cs Cl Cs Cl Cs Cl Cs Cl Cs Cl Cs Cl", "substrate_atoms": 48, "positions_from_the_learned_potential_A": [[1.82, 3.0, 7.33], [3.36, 4.6, 8.14], [3.36, 1.41, 8.14], [0.05, 3.0, 7.98], [2.24, 0.0, 8.01], [1.14, 0.0, 9.46], [0.92, 3.0, 9.64], [3.24, 1.52, 11.0], [3.24, 4.49, 10.99], [0.05, 0.01, 10.96], [2.15, 3.0, 11.02], [1.06, 3.0, 12.48], [1.06, 0.0, 12.48], [3.18, 4.5, 13.98], [3.18, 1.5, 13.98], [0.0, 3.0, 13.98], [2.12, 0.0, 13.98], [1.06, 0.0, 15.48], [1.06, 3.0, 15.48], [3.18, 1.5, 16.98], [3.18, 4.5, 16.98], [0.0, 0.0, 16.98], [2.12, 3.0, 16.98], [1.06, 3.0, 18.48], [1.06, 0.0, 18.48], [3.18, 4.5, 19.97], [3.18, 1.5, 19.97], [0.0, 3.0, 19.97], [2.12, 0.0, 19.97], [1.06, 0.0, 21.47], [1.06, 3.0, 21.47], [3.18, 1.5, 22.97], [3.18, 4.5, 22.97], [0.0, 0.0, 22.97], [2.12, 3.0, 22.97], [1.06, 3.0, 24.47], [1.06, 0.0, 24.47], [3.22, 4.5, 25.92], [3.23, 1.5, 25.92], [0.04, 3.0, 25.99], [2.16, 0.01, 25.92], [0.97, 5.99, 27.32], [0.97, 3.0, 27.59], [2.95, 1.52, 28.7], [2.94, 4.49, 28.7], [4.02, 0.0, 28.73], [1.96, 3.0, 29.14], [1.21, 0.02, 29.92], [0.02, 3.02, 48.67], [2.14, 0.02, 48.67], [0.03, 0.03, 45.86], [2.13, 3.02, 45.87], [0.02, 3.02, 43.03], [2.14, 0.02, 43.03], [0.02, 0.02, 40.21], [2.14, 3.02, 40.21], [0.02, 3.02, 37.38], [2.14, 0.02, 37.38], [0.04, 0.02, 34.61], [2.14, 3.02, 34.5], [0.07, 3.03, 31.55], [2.18, 0.03, 31.84]], "relaxed_positions_A": [[1.82, 3.0, 7.33], [3.36, 4.6, 8.14], [3.36, 1.41, 8.14], [0.05, 3.0, 7.98], [2.24, 0.0, 8.01], [1.14, 0.0, 9.46], [0.92, 3.0, 9.64], [3.24, 1.52, 11.0], [3.24, 4.49, 10.99], [0.05, 0.01, 10.96], [2.15, 3.0, 11.02], [1.06, 3.0, 12.48], [1.06, 0.0, 12.48], [3.18, 4.5, 13.98], [3.18, 1.5, 13.98], [0.0, 3.0, 13.98], [2.12, 0.0, 13.98], [1.06, 0.0, 15.48], [1.06, 3.0, 15.48], [3.18, 1.5, 16.98], [3.18, 4.5, 16.98], [0.0, 0.0, 16.98], [2.12, 3.0, 16.98], [1.06, 3.0, 18.48], [1.06, 0.0, 18.48], [3.18, 4.5, 19.97], [3.18, 1.5, 19.97], [0.0, 3.0, 19.97], [2.12, 0.0, 19.97], [1.06, 0.0, 21.47], [1.06, 3.0, 21.47], [3.18, 1.5, 22.97], [3.18, 4.5, 22.97], [0.0, 0.0, 22.97], [2.12, 3.0, 22.97], [1.06, 3.0, 24.47], [1.06, 0.0, 24.47], [3.22, 4.5, 25.92], [3.22, 1.51, 25.92], [0.05, 3.0, 26.0], [2.16, 0.0, 25.92], [0.96, 6.0, 27.32], [0.98, 3.0, 27.6], [2.94, 1.52, 28.72], [2.93, 4.49, 28.72], [4.01, 0.01, 28.73], [1.95, 3.01, 29.16], [1.19, 0.02, 29.94], [0.03, 3.02, 48.65], [2.15, 0.02, 48.65], [0.04, 0.03, 45.84], [2.14, 3.02, 45.85], [0.03, 3.02, 43.01], [2.15, 0.02, 43.01], [0.03, 0.02, 40.19], [2.15, 3.02, 40.19], [0.03, 3.02, 37.36], [2.15, 0.02, 37.36], [0.04, 0.02, 34.59], [2.15, 3.02, 34.53], [0.07, 3.02, 31.55], [2.19, 0.02, 31.85]], "largest_force_eV_per_A": 0.021}, "notes_on_the_results": {"warnings": ["Cu₂O's bare levels, and so the dipole, are those of its partly filled plane, and may be far from a real surface's. So may the line-up, where the crystals hardly bond.", "Alone, the slab of Cu₂O has rearranged, moving an atom of Cu by 1.8 Å. Its bare levels are that slab's, and the work is measured against it.", "The method joins the film to the table's slab again only where under 0.5 J/m² of work is left, so this joined cell is the search's own, and may not be the lowest. A lower one would have a higher work, and could have another line-up and dipole.", "The comparison with measurements had each search's own bare slabs and joined cell, so it doesn't test a work that is found this way."], "why_null": "Values of work_of_separation_J_per_m2 that aren't known to be sound are left out."}, "run_times": ["structure search with the learned potential PET-MAD and D3 (62 atoms): 133 s on 16 vCPUs (AMD EPYC).", "r²SCAN+rVV10 potentials and edges of a bulk crystal in our DFT code, 2 runs (2 to 6 atoms): 5 to 6 s each on 16 vCPUs (AMD EPYC).", "HSE06 band edges of a bulk crystal in our DFT code, 2 runs (2 to 6 atoms): 5 to 9 s each on 16 vCPUs (AMD EPYC).", "r²SCAN+rVV10 relaxation of a slab in our DFT code, 3 runs (14 to 62 atoms): 12 to 111 s each on 16 vCPUs (AMD EPYC).", "r²SCAN+rVV10 single point of a slab in our DFT code, 3 runs (14 to 62 atoms): 8 to 60 s each on 16 vCPUs (AMD EPYC).", "r²SCAN+rVV10 single point of the table's slab in our DFT code (48 atoms): 32 s on 16 vCPUs (AMD EPYC).", "HSE06 band edges of Cu₂O, at listed points and over the zone, in our DFT code (6 atoms): 9 s on 16 vCPUs (AMD EPYC).", "HSE06 band edges of CsCl, at listed points and over the zone, in our DFT code (2 atoms): 7 s on 16 vCPUs (AMD EPYC)."]}